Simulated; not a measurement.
{"material": "Pm-3m Pd₃Sn(111) on P6₃mc AlN(11-20)", "family": "metals on semiconductors and insulators", "design": {"substrate": "AlN", "film": "Pd3Sn", "fit": 1}, "method": "One abrupt interface between two stoichiometric slabs in vacuum, at 0 K, with the film strained to the substrate. Each crystal was relaxed beforehand in r²SCAN+rVV10 in VASP. The learned potential PET-MAD ranked its faces and endings, and with D3 chose the arrangement, and but for a ferromagnet set the film's thinning and inner displacements and each slab's far face, which DFT holds as they are. r²SCAN+rVV10 in our DFT code (PAW, 480 eV, dipole correction) relaxed up to 6 Å on each side of the interface, and the same atoms of each slab alone, for up to three pairs of endings. The values are those of the pair with the highest work of separation less what its two cuts cost in the potential. Band edges are those of the unstrained bulk crystals in HSE06, plus any spin–orbit shift from r²SCAN in VASP, lined up by the atoms' potentials in each slab's middle, and followed to the interface along any field there.", "check_against_measurements": {"summary": "The barriers were compared with published measurements on 249 pairs, whatever face was measured and with a pair's two barriers related by its measured gap, and were 0.45 eV off for electrons and 0.53 for holes (root mean square), with the largest misses on wide gaps. Their differences between two substrates under one metal beat predicting none, though for electrons only narrowly without the gaps of over 5 eV, but those between two metals on one substrate didn't: they were 0.44 eV off against 0.38, though 70% of those measured at 0.2 eV or more had the right sign. The works were compared with those of 62 pairs, mostly from liquid drops on ceramics or glass and then raised by 28% (the median by which the solid metals' calculated surface energies exceed their liquids' measured surface tensions), and were 0.76 J/m² too high on average, most of all on nitrides, SiC and diamond, and their differences were worse than predicting none (1.04 against 0.54 J/m²). The dipole is unchecked. Where two metals' barriers were calculated to differ by 0.65 eV or more, the measured difference was typically a third of that, so a ranking of metals is the calculation's, and may not hold in real contacts. The 25 electron barriers that were calculated at 0.6 eV or less, with 1.5 eV or more for holes, were 0.5 eV too low on average. About a fifth of the library was added after this comparison: most of its magnets, ordered alloys and semimetals, every crystal of over 24 atoms, and those with Pr, Nd or a noble gas. Eleven electron barriers with those metals, seven of them Cr's, were then 0.77 eV off, or 0.43 without Cr on BN, which was 2.2 eV too low. Three more were stopped unfinished.", "properties": {"electron barrier": {"bar": "missed, with an error in a change of substrate of 0.63 eV, against a bar of 0.40 and 1.31 for predicting no change", "least_change_taken_as_resolved": "0.65 eV"}, "hole barrier": {"bar": "missed, with an error in a change of substrate of 0.80 eV, against a bar of 0.40 and 1.71 for predicting no change", "least_change_taken_as_resolved": "0.8 eV"}}, "failed": {"a barrier's change between two metals on one substrate": "an error of 0.44 eV, against a bar of 0.40 and 0.38 for predicting no change", "work of separation": "an error in a change of 1.04 J/m², against a bar of 0.45 and 0.54 for predicting no change"}}, "known_limit": "Against measurements of liquid metals on crystals with a gap, this method's works of separation did worse than predicting no change. They are those of ideal, clean faces, and can be many times the measured ones, above all on diamond, SiC and nitrides.", "warnings": ["Nothing tests whether the two crystals would react, or whether this interface could be grown. Other faces, endings or oxygen contents can give very different values."], "substrate": {"formula": "AlN", "space_group": "P6_3mc", "lattice_lengths_A": [3.102, 3.102, 4.972], "face": "(11-20)", "cells_in_the_ending": 1, "outer_planes_before_relaxing": "Al₂N₂, Al₂N₂ at 1.6 Å", "hse06_gap_eV": 5.64, "spin_orbit_coupling_included": false, "bare_ionisation_energy_eV": 6.84, "bare_electron_affinity_eV": 1.2}, "film": {"formula": "Pd3Sn", "space_group": "Pm-3m", "lattice_lengths_A": [3.993, 3.993, 3.993], "face": "(111)", "cells_in_the_ending": 1, "outer_planes_before_relaxing": "Pd₃Sn, Pd₃Sn at 2.3 Å", "bare_work_function_eV": 4.8}, "fit": "2 cells of Pd₃Sn(111) on 2 of AlN(11-20), with [10-1] along [1-100], in 53.4 Å² and 136 atoms; the film is strained by +1.7% and −4.9% in the plane and +1.6% along its normal", "values": {"electron_barrier_eV": 3.04, "hole_barrier_eV": 2.6, "work_of_separation_J_per_m2": 1.78, "shortest_distance_across_A": 2.19, "interface_dipole_eV": 0.55}, "standard_errors": {}, "definitions": {"electron_barrier_eV": "The substrate's conduction edge less the Fermi level.", "hole_barrier_eV": "The Fermi level less the substrate's valence edge.", "work_of_separation_J_per_m2": "The energy to part the interface into two relaxed slabs, with the film still strained.", "shortest_distance_across_A": "The shortest distance between an atom of the substrate and one of the film.", "interface_dipole_eV": "How far joining raises the film's levels against the substrate's, from where a common vacuum level puts them."}, "search": ["the learned potential PET-MAD, with D3's dispersion, relaxed 32 placings, and has a work of separation of 1.85 J/m² for this one", "AlN ends, before relaxing and in one cell of its face, in Al₂N₂, Al₂N₂ at 1.6 Å", "Pd₃Sn ends, before relaxing and in one cell of its face, in Pd₃Sn, Pd₃Sn at 2.3 Å"], "other_endings": [], "bonding": "shortest distance across 2.19 Å (Pd–N, the film's atom first); contacts within 1.17 times their covalent radii and 0.7 Å of both atoms' shortest: Pd–N 5.6 per nm² at 2.19–2.22 Å, Sn–N 1.9 per nm² at 2.22 Å, Pd–Al 13.1 per nm² at 2.53–2.89 Å, Sn–Al 3.7 per nm² at 2.89–2.92 Å", "structure": {"cell_A": [[0.0, 5.372, 0.0], [-9.944, 0.0, 0.0], [0.0, 0.0, 43.2]], "symbols": "Al Al N N Al Al N N Al Al N N Al Al N N Al Al N N Al Al N N Al Al N N Al Al N N Al Al N N Al Al N N Al Al N N Al Al N N Al Al N N Al Al N N Al Al N N Al Al N N Al Al N N Al Al N N Al Al N N Al Al N N Al Al N N Al Al N N Al Al N N Al Al N N Pd Pd Pd Sn Pd Pd Pd Sn Pd Pd Pd Sn Pd Pd Pd Sn Pd Pd Pd Sn Pd Pd Pd Sn Pd Pd Pd Sn Pd Pd Pd Sn Pd Pd Pd Sn Pd Pd Pd Sn", "substrate_atoms": 96, "positions_from_the_learned_potential_A": [[-0.1, 0.73, 7.47], [-2.59, 4.64, 7.47], [-1.86, 0.9, 7.3], [-4.35, 4.48, 7.3], [-9.94, 3.57, 8.78], [-2.48, 1.8, 8.78], [-1.89, 3.58, 8.82], [-4.38, 1.79, 8.82], [-0.01, 0.89, 10.4], [-2.49, 4.48, 10.39], [-1.91, 0.91, 10.38], [-4.39, 4.47, 10.38], [-0.01, 3.58, 11.93], [-2.49, 1.79, 11.93], [-1.9, 3.58, 11.93], [-4.39, 1.79, 11.93], [-0.01, 0.9, 13.48], [-2.49, 4.48, 13.48], [-1.91, 0.9, 13.48], [-4.39, 4.48, 13.48], [-0.01, 3.58, 15.03], [-2.49, 1.79, 15.03], [-1.91, 3.58, 15.03], [-4.39, 1.79, 15.03], [-0.01, 0.9, 16.58], [-2.49, 4.48, 16.58], [-1.91, 0.9, 16.58], [-4.39, 4.48, 16.58], [-0.01, 3.58, 18.13], [-2.49, 1.79, 18.13], [-1.91, 3.58, 18.13], [-4.39, 1.79, 18.13], [-0.01, 0.89, 19.67], [-2.5, 4.47, 19.68], [-1.91, 0.89, 19.68], [-4.39, 4.48, 19.68], [-0.01, 3.58, 21.21], [-2.5, 1.78, 21.21], [-1.91, 3.57, 21.23], [-4.39, 1.79, 21.24], [-0.02, 0.89, 22.77], [-2.5, 4.46, 22.78], [-1.9, 0.85, 22.76], [-4.38, 4.5, 22.78], [-0.0, 3.57, 24.24], [-2.52, 1.76, 24.24], [-1.86, 3.5, 24.25], [-4.35, 1.84, 24.26], [-5.07, 0.73, 7.47], [-7.56, 4.64, 7.47], [-6.84, 0.9, 7.3], [-9.32, 4.48, 7.3], [-4.97, 3.57, 8.78], [-7.46, 1.8, 8.78], [-6.87, 3.58, 8.82], [-9.35, 1.79, 8.82], [-4.98, 0.89, 10.4], [-7.47, 4.48, 10.39], [-6.88, 0.91, 10.38], [-9.37, 4.47, 10.38], [-4.98, 3.58, 11.93], [-7.47, 1.79, 11.93], [-6.88, 3.58, 11.93], [-9.36, 1.79, 11.93], [-4.98, 0.9, 13.48], [-7.47, 4.48, 13.48], [-6.88, 0.9, 13.48], [-9.36, 4.48, 13.48], [-4.98, 3.58, 15.03], [-7.47, 1.79, 15.03], [-6.88, 3.58, 15.03], [-9.36, 1.79, 15.03], [-4.98, 0.9, 16.58], [-7.47, 4.48, 16.58], [-6.88, 0.9, 16.58], [-9.36, 4.48, 16.58], [-4.98, 3.58, 18.13], [-7.47, 1.79, 18.13], [-6.88, 3.58, 18.13], [-9.36, 1.79, 18.13], [-4.98, 0.9, 19.68], [-7.47, 4.48, 19.67], [-6.87, 0.9, 19.68], [-9.36, 4.48, 19.68], [-4.98, 3.58, 21.23], [-7.47, 1.81, 21.2], [-6.88, 3.59, 21.23], [-9.36, 1.79, 21.22], [-4.98, 0.9, 22.8], [-7.47, 4.51, 22.77], [-6.86, 0.9, 22.76], [-9.35, 4.5, 22.76], [-5.01, 3.56, 24.27], [-7.53, 1.91, 24.15], [-6.84, 3.59, 24.23], [-9.34, 1.84, 24.22], [-0.98, 2.1, 35.77], [-8.42, 0.76, 35.76], [-0.98, 4.78, 35.76], [-8.44, 3.44, 35.9], [-9.3, 4.78, 33.49], [-1.86, 0.76, 33.49], [-9.3, 2.1, 33.49], [-1.85, 3.44, 33.51], [-7.69, 2.1, 31.17], [-0.23, 3.44, 31.17], [-7.69, 4.78, 31.17], [-0.23, 0.75, 31.17], [-1.03, 2.16, 28.83], [-8.57, 0.73, 28.87], [-1.12, 4.83, 28.88], [-8.54, 3.4, 28.79], [-9.49, 4.66, 26.53], [-1.97, 0.88, 26.57], [-9.41, 1.92, 26.41], [-2.02, 3.6, 26.44], [-5.95, 4.78, 35.77], [-3.45, 3.44, 35.76], [-5.95, 2.1, 35.76], [-3.47, 0.76, 35.9], [-4.33, 2.09, 33.49], [-6.84, 3.44, 33.49], [-4.33, 4.79, 33.49], [-6.82, 0.76, 33.51], [-2.72, 4.78, 31.17], [-5.2, 0.75, 31.17], [-2.72, 2.1, 31.17], [-5.2, 3.44, 31.17], [-6.08, 4.74, 28.88], [-3.58, 3.41, 28.82], [-6.06, 2.08, 28.82], [-3.58, 0.76, 28.88], [-4.48, 2.03, 26.44], [-6.93, 3.42, 26.42], [-4.46, 4.74, 26.52], [-6.93, 0.67, 26.68]], "relaxed_positions_A": [[-0.1, 0.73, 7.47], [-2.59, 4.64, 7.47], [-1.86, 0.9, 7.3], [-4.35, 4.48, 7.3], [-9.94, 3.57, 8.78], [-2.48, 1.8, 8.78], [-1.89, 3.58, 8.82], [-4.38, 1.79, 8.82], [-0.01, 0.89, 10.4], [-2.49, 4.48, 10.39], [-1.91, 0.91, 10.38], [-4.39, 4.47, 10.38], [-0.01, 3.58, 11.93], [-2.49, 1.79, 11.93], [-1.9, 3.58, 11.93], [-4.39, 1.79, 11.93], [-0.01, 0.9, 13.48], [-2.49, 4.48, 13.48], [-1.91, 0.9, 13.48], [-4.39, 4.48, 13.48], [-0.01, 3.58, 15.03], [-2.49, 1.79, 15.03], [-1.91, 3.58, 15.03], [-4.39, 1.79, 15.03], [-0.01, 0.9, 16.58], [-2.49, 4.48, 16.58], [-1.91, 0.9, 16.58], [-4.39, 4.48, 16.58], [-0.01, 3.58, 18.13], [-2.49, 1.79, 18.13], [-1.91, 3.58, 18.13], [-4.39, 1.79, 18.13], [-0.01, 0.9, 19.68], [-2.49, 4.47, 19.68], [-1.91, 0.89, 19.68], [-4.39, 4.48, 19.69], [-0.01, 3.58, 21.23], [-2.5, 1.78, 21.23], [-1.91, 3.57, 21.23], [-4.39, 1.79, 21.24], [-0.02, 0.89, 22.79], [-2.49, 4.45, 22.8], [-1.89, 0.85, 22.77], [-4.37, 4.5, 22.79], [0.01, 3.59, 24.28], [-2.5, 1.75, 24.27], [-1.85, 3.5, 24.26], [-4.33, 1.86, 24.27], [-5.07, 0.73, 7.47], [-7.56, 4.64, 7.47], [-6.84, 0.9, 7.3], [-9.32, 4.48, 7.3], [-4.97, 3.57, 8.78], [-7.46, 1.8, 8.78], [-6.87, 3.58, 8.82], [-9.35, 1.79, 8.82], [-4.98, 0.89, 10.4], [-7.47, 4.48, 10.39], [-6.88, 0.91, 10.38], [-9.37, 4.47, 10.38], [-4.98, 3.58, 11.93], [-7.47, 1.79, 11.93], [-6.88, 3.58, 11.93], [-9.36, 1.79, 11.93], [-4.98, 0.9, 13.48], [-7.47, 4.48, 13.48], [-6.88, 0.9, 13.48], [-9.36, 4.48, 13.48], [-4.98, 3.58, 15.03], [-7.47, 1.79, 15.03], [-6.88, 3.58, 15.03], [-9.36, 1.79, 15.03], [-4.98, 0.9, 16.58], [-7.47, 4.48, 16.58], [-6.88, 0.9, 16.58], [-9.36, 4.48, 16.58], [-4.98, 3.58, 18.13], [-7.47, 1.79, 18.13], [-6.88, 3.58, 18.13], [-9.36, 1.79, 18.13], [-4.98, 0.9, 19.69], [-7.47, 4.48, 19.68], [-6.87, 0.9, 19.68], [-9.36, 4.48, 19.68], [-4.98, 3.58, 21.24], [-7.46, 1.8, 21.22], [-6.88, 3.59, 21.23], [-9.36, 1.79, 21.23], [-4.97, 0.9, 22.82], [-7.47, 4.5, 22.78], [-6.86, 0.89, 22.78], [-9.35, 4.5, 22.77], [-4.99, 3.59, 24.3], [-7.52, 1.89, 24.18], [-6.82, 3.56, 24.22], [-9.32, 1.86, 24.22], [-0.98, 2.11, 35.8], [-8.43, 0.77, 35.8], [-0.99, 4.8, 35.8], [-8.45, 3.46, 35.93], [-9.31, 4.79, 33.52], [-1.87, 0.77, 33.52], [-9.31, 2.12, 33.52], [-1.86, 3.45, 33.54], [-7.7, 2.11, 31.21], [-0.24, 3.45, 31.21], [-7.7, 4.8, 31.21], [-0.24, 0.77, 31.21], [-1.03, 2.19, 28.84], [-8.57, 0.72, 28.89], [-1.13, 4.85, 28.92], [-8.54, 3.39, 28.84], [-9.51, 4.62, 26.57], [-1.97, 0.89, 26.6], [-9.4, 1.88, 26.41], [-2.03, 3.61, 26.47], [-5.96, 4.8, 35.8], [-3.46, 3.46, 35.8], [-5.96, 2.11, 35.8], [-3.48, 0.77, 35.93], [-4.34, 2.11, 33.52], [-6.84, 3.46, 33.52], [-4.34, 4.8, 33.52], [-6.83, 0.77, 33.54], [-2.73, 4.8, 31.21], [-5.21, 0.77, 31.21], [-2.73, 2.11, 31.21], [-5.21, 3.45, 31.21], [-6.07, 4.75, 28.91], [-3.57, 3.43, 28.83], [-6.05, 2.09, 28.83], [-3.57, 0.78, 28.93], [-4.49, 2.02, 26.44], [-6.92, 3.44, 26.44], [-4.45, 4.74, 26.54], [-6.94, 0.68, 26.74]], "largest_force_eV_per_A": 0.078}, "run_times": ["structure search with the learned potential PET-MAD and D3 (136 atoms): 394 s on 16 vCPUs (AMD EPYC).", "r²SCAN+rVV10 potentials and edges of a bulk crystal in our DFT code (4 atoms): 4 s on 16 vCPUs (AMD EPYC).", "HSE06 band edges of a bulk crystal in our DFT code (4 atoms): 8 s on 16 vCPUs (Intel Xeon).", "r²SCAN+rVV10 relaxation of a slab in our DFT code, 3 runs (40 to 136 atoms): 33 to 325 s each on 16 vCPUs (AMD EPYC).", "r²SCAN+rVV10 single point of a slab in our DFT code, 3 runs (40 to 136 atoms): 32 to 309 s each on 16 vCPUs (AMD EPYC)."]}